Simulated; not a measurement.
{"series": "Core-level shifts of F in wurtzite BeO", "what_changes": "its site, its partner and the charge", "about": "These values are gathered from the members' own records, and the series may have further members that aren't given here. A pair of members is compared in the methods that have both. The methods disagree on it if two put it in opposite orders, each by more than any stated margin, and it's otherwise too close to tell if one is within that margin. Signs are counted likewise. A percentage is null where the mean size is within the margin. Agreement between methods doesn't show that they're right.", "quantities": [{"quantity": "its F 1s shift, against the line of F_O(+1) in the same crystal, in eV", "methods_and_checks": ["Each is a ΔSCF shift in VASP, with a whole core hole, on r²SCAN's structure in a cell of 224 sites, and is positive for a higher binding energy. A small v is a vacancy. This method missed its lab check: r²SCAN's shifts of hosts' atoms were a mean 56% off those measured for the same bonds at surfaces, at interfaces and in films, mostly too large at charged defects and too small at neutral ones, and its shifts of guests were 89% off. That of Si–H in silicon had the wrong sign, and no metal's line was checked."], "members": [{"member": "B_Be–F_O(-2)", "note": "The F has 3 Be at 1.54 to 1.73 Å.", "r²SCAN": -3.43, "HSE06": -3.4, "PBEsol": -3.32}, {"member": "B_Be–F_O(0)", "note": "The F has 3 Be at 1.66 to 1.72 Å.", "r²SCAN": -1.08, "HSE06": -1.07, "PBEsol": -1.05}, {"member": "F_O(-1)", "note": "The F has 3 Be at 1.49 to 1.77 Å.", "r²SCAN": -3.35, "HSE06": -3.35, "PBEsol": -3.22}, {"member": "F_O–F_O(-2), its first F", "note": "The F has 2 Be at 1.53 to 1.67 Å.", "r²SCAN": -4.09, "HSE06": -4.07, "PBEsol": -3.96}, {"member": "F_O–F_O(-2), its second F", "note": "The F has 2 Be at 1.52 to 1.68 Å.", "r²SCAN": -4.54, "HSE06": -4.51, "PBEsol": -4.36}, {"member": "F_O–F_O(0), its first F", "note": "The F has 3 Be at 1.53 to 1.85 Å.", "r²SCAN": -2.4, "HSE06": -2.39, "PBEsol": -2.28}, {"member": "F_O–F_O(0), its second F", "note": "The F has 3 Be at 1.55 to 1.97 Å.", "r²SCAN": -1.68, "HSE06": -1.67, "PBEsol": -1.63}, {"member": "F_O–H_i(-2)", "note": "The F has 3 Be at 1.46 to 1.75 Å.", "r²SCAN": -3.99, "HSE06": -3.98, "PBEsol": -3.85}, {"member": "F_O–H_i(0)", "note": "The F has 2 Be at 1.55 to 1.56 Å.", "r²SCAN": -2.15, "HSE06": -2.13, "PBEsol": -2.07}, {"member": "F_O–Li_Be(0)", "note": "The F has 3 Be at 1.74 to 1.78 Å and 1 Li at 1.85 Å.", "r²SCAN": -0.6, "HSE06": -0.6, "PBEsol": -0.6}, {"member": "F_O–v_Be(-1)", "note": "The F has 3 Be at 1.68 to 1.70 Å.", "r²SCAN": -1.56, "HSE06": -1.54, "PBEsol": -1.52}, {"member": "F_O–v_O(+1)", "note": "The F has 4 Be at 1.75 to 2.09 Å.", "r²SCAN": -0.29, "HSE06": -0.28, "PBEsol": -0.27}, {"member": "F_O–v_O(-1)", "note": "The F has 3 Be at 1.62 to 1.75 Å.", "r²SCAN": -2.08, "HSE06": -2.05, "PBEsol": -2.02}], "agreement": {"margin": 0.1, "all methods": {"on_each_member's_sign": {"agree": 13, "disagree": 0}, "on_each_pair's_order": {"agree": 75, "disagree": 0, "too_close_to_tell": 3}}, "HSE06 against r²SCAN": {"on_each_member's_sign": {"agree": 13, "disagree": 0}, "on_each_pair's_order": {"agree": 75, "disagree": 0, "too_close_to_tell": 3}, "mean_difference": 0.0154, "mean_absolute_difference_as_percent_of_the_mean_size": 0.6, "mean_absolute_difference_in_changes_between_members_as_percent_of_their_mean_size": 0.7}, "PBEsol against r²SCAN": {"on_each_member's_sign": {"agree": 13, "disagree": 0}, "on_each_pair's_order": {"agree": 75, "disagree": 0, "too_close_to_tell": 3}, "mean_difference": 0.0838, "mean_absolute_difference_as_percent_of_the_mean_size": 3.5, "mean_absolute_difference_in_changes_between_members_as_percent_of_their_mean_size": 4.0}}}]}